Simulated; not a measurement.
{"material": "Fd-3m LuRh₂(110) on Fm-3m Cs₂TeCl₆(110)", "family": "metals on semiconductors and insulators", "design": {"substrate": "Cs2TeCl6", "film": "LuRh2", "fit": 1}, "method": "One abrupt interface between two stoichiometric slabs in vacuum, at 0 K, with the film strained to the substrate. Indices are on the axes of each space group's standard setting. Each crystal was relaxed beforehand in r²SCAN+rVV10 in VASP. The learned potential PET-MAD ranked its faces and endings, and with D3 chose the arrangement, and but for magnetic metals and some other magnets set the film's thinning and inner displacements and each slab's far face, which DFT holds as they are. r²SCAN+rVV10 in our DFT code (PAW, 480 eV, dipole correction) relaxed up to 6 Å on each side of the interface, and the same atoms of each slab alone, for up to three pairs of endings. The values are those of the pair with the highest work of separation less the cost of its two cuts, which is the potential's less what the bare slabs gain in DFT. Band edges are those of the unstrained bulk crystals in HSE06, plus any spin–orbit shift from r²SCAN in VASP, lined up by the atoms' potentials in each slab's middle, and followed to the interface along any field there.", "check_against_measurements": {"summary": "The barriers were compared with published measurements on 249 pairs, whatever face was measured and with a pair's two barriers related by its measured gap, and were 0.45 eV off for electrons and 0.53 for holes (root mean square), with the largest misses on wide gaps. Their differences between two substrates under one metal beat predicting none, though for electrons only narrowly without the gaps of over 5 eV, but those between two metals on one substrate didn't: they were 0.44 eV off against 0.38, though 70% of those measured at 0.2 eV or more had the right sign. The works were compared with those of 62 pairs, mostly from liquid drops on ceramics or glass and then raised by 28% (the median by which the solid metals' calculated surface energies exceed their liquids' measured surface tensions), and were 0.76 J/m² too high on average, most of all on nitrides, SiC and diamond, and their differences were worse than predicting none (1.04 against 0.54 J/m²). The dipole is unchecked. Where two metals' barriers were calculated to differ by 0.65 eV or more, the measured difference was typically a third of that, so a ranking of metals is the calculation's, and may not hold in real contacts. The 25 electron barriers that were calculated at 0.6 eV or less, with 1.5 eV or more for holes, were 0.5 eV too low on average. About a fifth of the library was added after this comparison: most of its magnets, ordered alloys and semimetals, every crystal of over 24 atoms, and those with Pr, Nd or a noble gas. Eleven electron barriers with those metals, seven of them Cr's, were then 0.77 eV off, or 0.43 without Cr on BN, which was 2.2 eV too low. Three more were stopped unfinished.", "properties": {"electron barrier": {"bar": "missed, with an error in a change of substrate of 0.63 eV, against a bar of 0.40 and 1.31 for predicting no change", "least_change_taken_as_resolved": "0.65 eV"}, "hole barrier": {"bar": "missed, with an error in a change of substrate of 0.80 eV, against a bar of 0.40 and 1.71 for predicting no change", "least_change_taken_as_resolved": "0.8 eV"}}, "failed": {"a barrier's change between two metals on one substrate": "an error of 0.44 eV, against a bar of 0.40 and 0.38 for predicting no change", "work of separation": "an error in a change of 1.04 J/m², against a bar of 0.45 and 0.54 for predicting no change"}}, "known_limit": "Against measurements of liquid metals on crystals with a gap, this method's works of separation did worse than predicting no change. They are those of ideal, clean faces, and can be many times the measured ones, above all on diamond, SiC and nitrides. Where our DFT code holds a lanthanide's 4f shell in the core, it uses pslibrary's PAW files with an added f projector. That projector was set by agreement with VASP, so a repeat in VASP isn't wholly independent. Our DFT code often warns that a k-mesh, which is shifted off Γ, lacks the crystal's symmetry. For 107 bulk crystals with that warning, the HSE06 gaps were within 0.1 eV of VASP's. Its effect on the slabs is untested.", "warnings": ["The 4f electrons of Lu are held in the core, as for a trivalent atom, by pslibrary's PAW files with an added f projector that was set by agreement with VASP.", "Nothing tests how far the two crystals would react in time, or whether this interface could be grown. Other faces, endings or oxygen contents can give very different values."], "caution": "Some of these results are doubtful; see the notes after them.", "substrate": {"formula": "Cs2TeCl6", "space_group": "Fm-3m", "lattice_lengths_A": [10.383, 10.383, 10.383], "face": "(110)", "cells_in_the_ending": 1, "outer_planes_before_relaxing": "Cl₂, Cs₂TeCl₂ at 1.8 Å (the cut goes through a plane of Cl₄, and leaves it partly filled, with Cl₂)", "on_the_relaxed_bare_face": "each element's outermost atom lies at a depth of 0.0 Å for Cl, 1.7 Å for Te and 1.9 Å for Cs", "hse06_gap_eV": 3.19, "r2scan_rvv10_gap_without_spin_orbit_coupling_eV": 2.78, "spin_orbit_coupling_included": true, "bare_ionisation_energy_eV": 6.93, "bare_electron_affinity_eV": 3.74}, "film": {"formula": "LuRh2", "space_group": "Fd-3m", "lattice_lengths_A": [7.389, 7.389, 7.389], "face": "(110)", "cells_in_the_ending": 1, "outer_planes_before_relaxing": "Rh, Lu₂Rh₂ at 1.3 Å, Rh₂ at 2.6 Å (the cut goes through a plane of Rh₂, and leaves it partly filled, with Rh)", "on_the_relaxed_bare_face": "each element's outermost atom lies at a depth of 0.0 Å for Rh and 1.0 Å for Lu", "note": "The lattice lengths are the unstrained crystal's, and the bare levels the strained film's.", "bare_work_function_eV": 4.15}, "fit": "2 cells of LuRh₂(110) on 1 of Cs₂TeCl₆(110), with [001] along [1-10], in 76.2 Å² and 105 atoms; the film is strained by −0.7% and −0.7% in the plane and +0.7% along its normal", "values": {"electron_barrier_eV": 0.45, "hole_barrier_eV": 2.74, "work_of_separation_J_per_m2": 2.39, "shortest_distance_across_A": 2.53, "interface_dipole_eV": -0.03}, "standard_errors": {}, "definitions": {"electron_barrier_eV": "The substrate's conduction edge less the Fermi level.", "hole_barrier_eV": "The Fermi level less the substrate's valence edge.", "work_of_separation_J_per_m2": "The energy to part the interface into two relaxed slabs, with the film still strained.", "shortest_distance_across_A": "The shortest distance between an atom of the substrate and one of the film.", "interface_dipole_eV": "How far joining raises the film's levels against the substrate's, from where a common vacuum level puts them."}, "search": ["the learned potential PET-MAD, with D3's dispersion, relaxed 30 placings of 3 pairs of endings, and has a work of separation of 2.09 J/m² for this one", "Cs₂TeCl₆ ends, before relaxing and in one cell of its face, in Cl₂, Cs₂TeCl₂ at 1.8 Å (the cut goes through a plane of Cl₄, and leaves it partly filled, with Cl₂)", "LuRh₂ ends, before relaxing and in one cell of its face, in Rh, Lu₂Rh₂ at 1.3 Å, Rh₂ at 2.6 Å (the cut goes through a plane of Rh₂, and leaves it partly filled, with Rh)"], "other_endings": ["in the same DFT with LuRh₂ ending in Lu₂Rh₂, Rh₂ at 1.3 Å, Lu₂Rh₂ at 2.6 Å, which ranks 0.81 J/m² behind: electron barrier 0.33 eV, hole barrier 2.86 eV, dipole −0.24 eV and work of separation 1.64 J/m², with a bare work function of 3.83 eV for LuRh₂ and Rh–Cl nearest across (its joined cell's furthest atom, of Cl, moved 2.12 Å; less sure, for a rearranged joined cell and the start of a reaction or of mixing)", "in the same DFT with LuRh₂ ending in Rh₂, Lu₂Rh₂ at 1.3 Å, Rh₂ at 2.6 Å, which ranks 1.17 J/m² behind: electron barrier 0.11 eV, hole barrier 3.08 eV, dipole +0.48 eV and work of separation 1.28 J/m², with a bare work function of 4.33 eV for LuRh₂ and Rh–Cl nearest across (its joined cell's furthest atom, of Cl, moved 2.84 Å; less sure, for charge in r²SCAN's own bands, a rearranged joined cell and the start of a reaction or of mixing)"], "bonding": "shortest distance across 2.53 Å (Lu–Cl, the film's atom first); contacts within 1.17 times their covalent radii and 0.7 Å of both atoms' shortest: Lu–Cl 11.8 per nm² at 2.53–2.87 Å, Rh–Cl 5.2 per nm² at 2.56–2.66 Å, Rh–Te 5.2 per nm² at 2.61–2.85 Å, Lu–Te 1.3 per nm² at 3.12 Å", "structure": {"cell_A": [[7.342, 0.0, 0.0], [0.0, 10.383, 0.0], [0.0, 0.0, 46.08]], "symbols": "Cl Cl Cs Cs Te Cl Cl Cl Cl Cl Cl Cs Cs Te Cl Cl Cl Cl Cl Cl Cs Cs Te Cl Cl Cl Cl Cl Cl Cs Cs Te Cl Cl Cl Cl Cl Cl Cs Cs Te Cl Cl Cl Cl Rh Lu Lu Rh Rh Rh Rh Lu Lu Rh Rh Rh Rh Lu Lu Rh Rh Rh Rh Lu Lu Rh Rh Rh Rh Lu Lu Rh Rh Rh Rh Lu Lu Rh Rh Rh Rh Lu Lu Rh Rh Rh Rh Lu Lu Rh Rh Rh Rh Lu Lu Rh Rh Rh Rh Lu Lu Rh Rh Rh", "substrate_atoms": 45, "positions_from_the_learned_potential_A": [[5.49, 0.0, 6.95], [1.86, 10.38, 6.95], [3.67, 2.47, 8.82], [3.68, 7.91, 8.81], [0.0, 10.38, 8.65], [7.34, 7.82, 8.71], [7.34, 2.56, 8.72], [1.79, 10.38, 10.53], [5.55, 10.38, 10.53], [1.88, 5.19, 10.56], [5.46, 5.19, 10.55], [0.0, 7.79, 12.39], [0.0, 2.6, 12.39], [3.67, 5.19, 12.39], [3.67, 2.64, 12.39], [3.67, 7.74, 12.39], [5.47, 5.19, 14.2], [1.87, 5.19, 14.2], [5.54, 10.38, 14.26], [1.8, 10.38, 14.26], [3.67, 2.6, 16.07], [3.67, 7.79, 16.07], [0.0, 0.0, 16.07], [0.0, 7.83, 16.07], [0.0, 2.55, 16.07], [1.8, 0.0, 17.87], [5.54, 0.0, 17.87], [1.87, 5.19, 17.93], [5.47, 5.19, 17.93], [0.25, 7.73, 19.78], [7.17, 2.71, 19.57], [3.65, 5.08, 19.81], [3.65, 2.56, 19.58], [3.77, 7.68, 19.97], [5.38, 4.81, 21.64], [1.81, 4.79, 21.5], [6.12, 0.5, 22.06], [1.27, 8.09, 23.48], [2.58, 0.86, 22.41], [5.1, 7.99, 23.26], [7.12, 10.14, 25.5], [2.96, 6.26, 25.51], [6.27, 4.82, 25.47], [2.84, 3.18, 25.32], [3.63, 9.86, 26.0], [1.23, 2.3, 39.13], [3.71, 2.3, 37.99], [1.65, 10.09, 38.09], [6.42, 1.0, 37.91], [6.42, 3.6, 37.91], [4.5, 10.09, 36.84], [0.87, 2.31, 36.62], [7.31, 10.09, 35.4], [5.49, 2.3, 35.4], [2.74, 3.61, 35.41], [2.73, 1.0, 35.41], [0.92, 2.31, 34.06], [4.59, 10.1, 34.15], [3.66, 2.31, 32.79], [1.82, 10.1, 32.79], [6.41, 1.01, 32.79], [6.41, 3.61, 32.79], [4.55, 10.09, 31.52], [0.94, 2.38, 31.46], [7.3, 10.13, 30.26], [5.52, 2.34, 30.22], [2.86, 3.57, 30.12], [2.68, 0.98, 30.15], [0.91, 2.44, 28.86], [4.64, 10.07, 28.98], [3.82, 2.21, 27.5], [1.77, 10.06, 27.78], [6.39, 1.01, 27.69], [6.4, 3.54, 27.46], [1.09, 1.94, 26.34], [1.23, 7.49, 39.13], [3.71, 7.49, 37.99], [1.65, 4.9, 38.09], [6.42, 6.2, 37.91], [6.42, 8.79, 37.91], [4.5, 4.9, 36.84], [0.87, 7.5, 36.62], [7.31, 4.9, 35.4], [5.49, 7.5, 35.4], [2.74, 8.8, 35.41], [2.73, 6.19, 35.41], [0.92, 7.5, 34.06], [4.59, 4.9, 34.15], [3.66, 7.5, 32.79], [1.82, 4.9, 32.79], [6.41, 6.2, 32.79], [6.41, 8.8, 32.79], [4.56, 4.95, 31.5], [0.92, 7.4, 31.43], [0.05, 4.91, 30.07], [5.53, 7.46, 30.19], [2.74, 8.76, 30.24], [2.78, 6.17, 29.99], [0.92, 7.44, 28.79], [4.72, 4.89, 28.86], [3.79, 7.52, 27.57], [1.6, 4.83, 27.24], [6.5, 6.24, 27.35], [6.42, 8.78, 27.63], [1.09, 7.79, 26.19]], "relaxed_positions_A": [[5.49, 0.0, 6.95], [1.86, 10.38, 6.95], [3.67, 2.47, 8.82], [3.68, 7.91, 8.81], [0.0, 10.38, 8.65], [7.34, 7.82, 8.71], [7.34, 2.56, 8.72], [1.79, 10.38, 10.53], [5.55, 10.38, 10.53], [1.88, 5.19, 10.56], [5.46, 5.19, 10.55], [0.0, 7.79, 12.39], [0.0, 2.6, 12.39], [3.67, 5.19, 12.39], [3.67, 2.64, 12.39], [3.67, 7.74, 12.39], [5.47, 5.19, 14.2], [1.87, 5.19, 14.2], [5.54, 10.38, 14.26], [1.8, 10.38, 14.26], [3.67, 2.6, 16.07], [3.67, 7.79, 16.07], [0.0, 0.0, 16.07], [0.0, 7.83, 16.07], [0.0, 2.55, 16.07], [1.8, 0.0, 17.87], [5.54, 0.0, 17.87], [1.87, 5.19, 17.93], [5.47, 5.19, 17.93], [0.0, 7.69, 19.66], [7.2, 2.57, 19.68], [3.63, 5.11, 19.79], [3.59, 2.57, 19.65], [3.66, 7.71, 19.99], [5.48, 4.92, 21.54], [1.85, 5.0, 21.49], [6.59, -0.11, 21.71], [0.96, 7.21, 24.0], [2.42, 0.72, 22.58], [5.09, 7.72, 23.34], [7.06, 10.56, 25.65], [3.4, 5.45, 25.92], [7.65, 3.51, 24.06], [3.36, 1.96, 25.59], [3.35, 9.1, 25.72], [1.34, 2.81, 39.27], [3.81, 2.81, 38.13], [1.76, 10.59, 38.23], [6.53, 1.51, 38.05], [6.52, 4.1, 38.05], [4.61, 10.6, 36.98], [0.97, 2.81, 36.76], [7.42, 10.6, 35.54], [5.59, 2.81, 35.54], [2.84, 4.11, 35.55], [2.83, 1.5, 35.55], [1.02, 2.81, 34.2], [4.7, 10.6, 34.29], [3.77, 2.81, 32.93], [1.92, 10.6, 32.93], [6.52, 1.51, 32.93], [6.51, 4.11, 32.93], [4.67, 10.59, 31.67], [0.96, 2.83, 31.57], [7.47, 10.61, 30.22], [5.62, 2.88, 30.34], [2.87, 4.1, 30.33], [2.84, 1.51, 30.33], [1.07, 2.72, 28.96], [4.73, 10.65, 29.12], [3.7, 3.38, 27.69], [2.18, 10.64, 27.58], [6.39, 1.54, 27.78], [6.58, 4.1, 27.77], [1.02, 2.6, 26.4], [1.34, 8.0, 39.27], [3.81, 8.0, 38.13], [1.76, 5.4, 38.23], [6.53, 6.7, 38.05], [6.52, 9.29, 38.05], [4.61, 5.4, 36.98], [0.97, 8.0, 36.76], [7.42, 5.41, 35.54], [5.59, 8.0, 35.54], [2.84, 9.3, 35.55], [2.83, 6.69, 35.55], [1.02, 8.0, 34.2], [4.7, 5.41, 34.29], [3.77, 8.0, 32.93], [1.92, 5.41, 32.93], [6.52, 6.7, 32.93], [6.51, 9.3, 32.93], [4.65, 5.41, 31.73], [0.97, 8.0, 31.57], [0.4, 5.41, 29.94], [5.61, 7.95, 30.34], [2.84, 9.31, 30.29], [2.87, 6.72, 30.33], [1.02, 8.1, 28.95], [4.87, 5.42, 29.19], [3.63, 7.47, 27.73], [0.78, 5.32, 25.76], [6.56, 6.7, 27.71], [6.35, 9.26, 27.82], [0.95, 8.17, 26.39]], "largest_force_eV_per_A": 0.074}, "notes_on_the_results": {"warnings": ["Cs₂TeCl₆'s bare levels, and so the dipole, are those of its partly filled plane, and may be far from a real surface's. So may the line-up, where the crystals hardly bond.", "The joined cell has rearranged, moving an atom of Cl in Cs₂TeCl₆ by 4.9 Å and an atom of Lu in LuRh₂ by 2.2 Å, and another search could end elsewhere.", "The crystals have begun to react or mix, and the values include that. These atoms have lost at least half of their shortest bonds to their own crystal, and are bonded to the other: 1 Cl of Cs₂TeCl₆ (from Te to Rh), 1 Te of Cs₂TeCl₆ (from Cl to Rh), 4 Cl of Cs₂TeCl₆ (from Te to Lu) and 1 Lu of LuRh₂ (from Rh to Cl)."]}, "run_times": ["structure search with the learned potential PET-MAD and D3 (105 atoms): 361 s on 16 vCPUs (AMD EPYC).", "r²SCAN+rVV10 potentials and edges of a bulk crystal in our DFT code (9 atoms): 7 s on 16 vCPUs (AMD EPYC).", "HSE06 band edges of a bulk crystal in our DFT code (9 atoms): 10 s on 16 vCPUs (AMD EPYC).", "r²SCAN+rVV10 relaxation of a slab in our DFT code, 7 runs (60 to 105 atoms): 125 to 3,929 s each on 16 vCPUs (Intel Xeon).", "r²SCAN+rVV10 single point of a slab in our DFT code, 6 runs (60 to 105 atoms): 186 to 2,013 s each on 16 vCPUs (Intel Xeon).", "r²SCAN+rVV10 relaxation of a slab in our DFT code (45 atoms): 26 s on 16 vCPUs (AMD EPYC).", "r²SCAN+rVV10 single point of a slab in our DFT code (45 atoms): 52 s on 16 vCPUs (Intel Xeon)."]}